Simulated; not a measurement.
{"reaction": "AlH(CH3)2 + SiH2 → Al(SiH3)(CH3)2", "what": "Insertion in the gas: SiH2 inserts into the Al–H bond.", "about": "One reaction of two uncharged molecules in the gas. The first is a precursor for atomic layer or chemical vapour deposition, a fragment of one or the product of its earlier exchanges, and the other a co-reactant, etchant, by-product or radical that it may meet. Such reactions run where doses overlap, and are only analogues of those on a surface. The reaction was listed by rule, so the same pair may react faster in another way, and its molecules may never have been made. Each is taken as a monomer, though some, such as BH3 and many of Al's, dimerise. Formulas show which atoms are joined, and no multiple bonds.", "method": {"program": "PySCF 2.15.1, in Gaussian basis sets with density fitting. Elements beyond Kr have scalar-relativistic core potentials, and lighter ones no relativity.", "search": "The learned potential OrbMol-v2 searched each molecule's shapes, conformers and spins. It sought the path from random guesses with the bonds half made, and by drawing the free molecules together, and followed each saddle down on both sides. Isomers of one complex are taken to interconvert freely.", "structures": "The lowest few forms of each molecule and the lowest path's saddles were relaxed in ωB97X-D3(BJ), in def2-TZVP with def2-SVP on C and H. So were that path's intermediates, and the reactants' complex and the deepest one where the potential binds them by over 34 kJ/mol, in one whole spin. That functional also gave the harmonic vibrations (by finite differences), the dipoles, the Mayer bond orders and the Hirshfeld charges, whose free atoms are spherical, spin-restricted Hartree–Fock ones.", "energies": "Single points on those structures in def2-TZVPD, with no counterpoise correction. ωB97M-V is the main method, and each molecule has the spin that is lowest in it. Open shells are unrestricted, and so is a singlet saddle, pair's complex or molecule with a partly filled d shell, where ωB97X-D3(BJ) finds that lower. Those states were tested for stability only in that functional, from which the others start. The d⁰ molecules of Cr, Ru and Os were tested too, unless a doubt says otherwise, but are taken as open shells only where all four functionals prefer that by 8 kJ/mol or more, since exact exchange favours it. Other singlet molecules are restricted and untested. r²SCAN has no exact exchange, and usually puts barriers too low. Spin–orbit coupling is left out, but for the levels of free O, OH and halogen atoms, which are from separate first-order PBE0 runs in our DFT code.", "CCSD(T)": "On restricted Hartree–Fock orbitals with a frozen core, in def2-TZVPP, plus MP2's change on going to def2-QZVPP. It isn't extrapolated to a complete basis. Transition metals' outer s and p shells, and the d shells of Ga to Br and In to I, are correlated in these valence bases with no counterpoise correction, which overbinds their saddles and complexes (by up to 26 kJ/mol, or 39%, in a few tests in MP2).", "thermal_terms": "Ideal gases at 1 bar, of rigid rotors with unscaled harmonic vibrations, each in one conformer. The entropy of modes under about 100 cm⁻¹ is damped by Grimme's formula. All the methods share these terms.", "rates": "Transition-state theory from the free reactants over each saddle, with Eckart's tunnelling. That is in series with their meeting, as hard spheres 5 Å across, and with the products' parting, by detailed balance with such a meeting (or for a single product, with its falling apart at kT/h). They're forward rates, in the limit of high pressure, with any complex in a steady state. An error of 10 kJ/mol changes one eightfold at 300 °C. The shared entropies' error can be tenfold too, and isn't in the spread."}, "known_errors": ["Against measurements on small molecules, ωB97M-V missed three of our five marks. Its reaction enthalpies are off by 7 kJ/mol on average (8%) in 27 cases with no transition metal, which passed, and by 20 (24%) in 14 with one, which missed. Its 16 rates of abstraction are off threefold on average, which passed. Its 12 other rates are off twentyfold, and their changes between like cases by 106%, which missed. The worst are its only two of transition metals: Ti(NMe2)4 with NH3 is ten million times too slow, for no known reason, and Fe(CO)4 with H2, which changes spin, 20,000 times too fast. Its 20 activation energies are off by 7 kJ/mol (42%), which missed. In that order CCSD(T), which lacks that Ti case, is off by 6%, 16%, elevenfold, eightfold and 21%. Four more cases have no calculated rate. Nearly all the rates are of silanes and germanes, and none is of Mo, W, Ru, Rh or Ir, nor of an exchange between centres, a silylation, an addition to an oxo or a transfer of O.", "In 47 random cases with a rate, most of them small, a separate search from other random starts gave one over ten times higher in 1 (2%), by 300,000 times, and over ten times lower in 2.", "DFT refines only the potential's lowest saddle for a stage, unless that fails. "], "molecules": {"AlH(CH3)2": {"spin": "singlet", "reacting_bonds": ["Al–H 1.59 Å, order 0.94"], "charges_e": ["Al +0.55"], "dipole_D": 0.75, "symmetry_number": 2}, "SiH2": {"spin": "singlet", "dipole_D": 0.27, "symmetry_number": 2}, "Al(SiH3)(CH3)2": {"spin": "singlet", "reacting_bonds": ["Al–Si 2.45 Å, order 0.90", "Si–H 1.49 Å, order 0.94"], "charges_e": ["Al +0.51", "Si +0.09"], "dipole_D": 1.45, "symmetry_number": 2}}, "the_parted_bond_in_the_product": "Al–H 3.29 Å, order 0.00", "reaction_enthalpy_at_298_K_kJ_mol": {"ωB97M-V": -219.1, "PW6B95-D3(BJ)": -235.8, "PBE0-D3(BJ)": -250.7, "r²SCAN-D4": -253.3, "CCSD(T)": -227.2, "range": "34.2 kJ/mol, 14% of their mean size", "signs": "agree"}, "of_which_zero_point_kJ_mol": 16.4, "reaction_entropy_at_298_K_J_mol_K": -139.8, "ωB97M-V_reaction_free_energy_at_1_bar_kJ_mol": {"100 °C": -166.4, "200 °C": -151.8, "300 °C": -137.2, "400 °C": -122.7}, "paths": [{"whole_spin": "singlet", "tries": 64, "path": "The lowest found. A lower one may exist.", "stages": [{"no_barrier": "On the potential the free reactants can fall together into the product with no barrier. ωB97X-D3(BJ) single points at 20 places on that approach, from +2 to -267 kJ/mol over those molecules in their lowest spins, show none over 4 kJ/mol, though one between two of them wouldn't show, and that functional and basis tend to bind more than ωB97M-V does."}], "lowest_complexes_found": [{"what": "the reactants' complex", "enthalpy_over_the_free_reactants_at_298_K_kJ_mol": {"ωB97M-V": -135.7, "PW6B95-D3(BJ)": -151.9, "PBE0-D3(BJ)": -157.7, "r²SCAN-D4": -161.0, "range": "25.3 kJ/mol, 17% of their mean size", "signs": "agree"}, "entropy_at_298_K_J_mol_K": -170.7, "parting": ["Al–H 1.58 Å, order 0.96"], "forming": ["Al–Si 2.53 Å, order 0.44", "Si–H 3.49 Å, order 0.00"], "other_bonds_between_the_two": ["Al–H 1.77 Å, order 0.39", "C–Si 2.04 Å, order 0.78"], "charge_on_the_first_reactants_atoms_e": 0.1}]}], "rates": {"no_saddle": "The methods enter only by the reaction's free energy, so their agreement says nothing of the rate's error.", "°C": [100, 200, 300, 400], "log10_rate_constant_cm3_per_molecule_and_s": {"hard spheres": [-9.3, -9.3, -9.2, -9.2]}, "ωB97M-V_log10_chance_per_collision": [0.0, 0.0, 0.0, 0.0], "ωB97M-V_limited_at_300_°C_by": "the reactants' meeting, so this is only a ceiling, and the need to line up can make the real rate far lower"}, "doubts": ["A single product has to lose its energy in collisions, so at a reactor's low pressure the rate can be far lower, or the product may fall apart in another way."], "run_times": ["search over shapes, conformers and spins, with the learned potential OrbMol-v2, 3 runs (3 to 13 atoms): 13 to 30 s each on 4 vCPUs (AMD EPYC, Intel Xeon).", "ωB97X-D3(BJ) relaxations and vibrations, and single points in four functionals, in PySCF, 3 runs (3 to 13 atoms): 13 to 394 s each on 4 vCPUs (AMD EPYC).", "search for a reaction's path, with the learned potential OrbMol-v2 (13 atoms): 160 s on 16 vCPUs (Intel Xeon).", "ωB97X-D3(BJ) single points along a path, in PySCF (13 atoms): 89 s on 4 vCPUs (AMD EPYC).", "ωB97X-D3(BJ) relaxation of a complex, its vibrations, and single points in four functionals, in PySCF (13 atoms): 311 s on 4 vCPUs (AMD EPYC).", "CCSD(T) in a triple-zeta basis, and MP2 in that and a quadruple-zeta one, in PySCF, 2 runs (3 to 10 atoms): 7 to 158 s each on 4 vCPUs (AMD EPYC).", "CCSD(T) in a triple-zeta basis, and MP2 in that and a quadruple-zeta one, in PySCF (13 atoms): 442 s on 8 vCPUs (AMD EPYC)."]}